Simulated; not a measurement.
{"formula": "SrAgGa3", "space_group": "I-4m2", "property": "orbital make-up of the electronic states", "method": {"name": "r²SCAN, with Löwdin's projections of the states", "program": "our DFT code", "known_error": "In our tests on 61 crystals, our DFT code and VASP agreed within 0.05 eV on a centre and 1 point on a share nine times in ten, but another choice of orbitals often changes a share by 10 to 60% of itself, and typically moves a centre by 0.1 eV, or by 0.3 for an early metal's d and 0.7 for a metal's p."}, "notes": ["Our DFT code projects the states on free atoms' orbitals, made orthogonal by Löwdin's method, and our own script averages over energy, so counts and shares are approximate.", "A shell's centre is the mean energy of the middle 80% of its filled states, over all its element's atoms, and its marks are the means around their 10% and 90% points. Its count includes its share of the bonds, so a formally empty shell has one too.", "Energies are from the Fermi level, and states are counted down to −12 eV, or −17 for Ga 4s and Ga 4p. A shell may have gaps between its marks, so its centre is a mean and needn't be a level. Weight in a distant band can pull a mark far out, and the centre too.", "Densities of states are of both spins, and are converged to about 5%, except beside narrow peaks and in dips. Those at the Fermi level are averaged over about 0.1 eV, so beside a steep edge they take in its tail.", "The rest of the states lies in shells that aren't named, such as most elements' outer s, or in no orbital, as between the atoms. Most metals' empty p shells aren't projected on, so their neighbours' counts and shares take in part of that weight.", "The empty d shell of Sr is projected on for the shares, and not for the counts.", "The d shell of Sr is wide enough to take in part of the neighbours' states, so its weight at the Fermi level can be too high."], "structure": {"cell": {"a": 4.406, "c": 10.886}, "sites": [["Sr", "2a", 0, 0, 0], ["Ag", "2c", 0, 0.5, 0.25], ["Ga", "2d", 0, 0.5, 0.75], ["Ga", "4e", 0, 0, 0.3835]], "relaxed_in": "r²SCAN", "starting_structure": "a guess, made by putting other elements into another crystal's structure, and relaxing or resizing it with learned potentials"}, "values": {"filled_shells": {"Ag 4d": {"electrons_per_atom": 9.7, "centre_eV": -5.2, "lower_mark_eV": -6.0, "upper_mark_eV": -4.1}, "Ga 4s": {"electrons_per_atom": 1.2, "centre_eV": -6.56, "lower_mark_eV": -9.1, "upper_mark_eV": -2.2}, "Ga 4p": {"electrons_per_atom": 2.5, "centre_eV": -2.85, "lower_mark_eV": -7.2, "upper_mark_eV": -0.5}}, "states_at_the_fermi_level_per_eV_per_atom": 0.3, "mean_states_per_eV_per_atom_in_ranges_from_the_fermi_level": {"−1.5 to 0 eV": 0.42, "−0.3 to 0 eV": 0.33, "0 to 0.3 eV": 0.31, "0 to 1.5 eV": 0.26}, "shares_at_the_fermi_level_percent": {"Ga 4p": 60, "Sr 4d": 22, "Ga 4s": 7, "Ag 4d": 4, "the rest": 7}, "states_at_the_fermi_level_per_eV_per_atom_of_its_element": {"Sr 4d": 0.33, "Ag 4d": 0.061, "Ga 4s": 0.033, "Ga 4p": 0.3}}, "ground_state": {"method": "r²SCAN", "program": "our DFT code", "energy_above_hull_meV_per_atom": 0, "magnetic_order": "none"}, "notes_on_the_results": {"notes": ["Within 1.5 eV of the Fermi level the density of states, per eV and atom and averaged over about 0.1 eV, is highest (0.55) at −0.80 eV. It stays above half of that from −2.88 to +0.58 eV, which reaches beyond those 1.5 eV. Within 1.5 eV of the Fermi level it is lowest (0.19) at +0.95 eV."]}, "run_times": {"this_property": ["Our DFT code, r²SCAN single point with density of states, 2 runs (5 atoms, 9×9×9 k-mesh, 16×16×16 k-mesh for the density of states): 51 to 55 s each on 4 vCPUs (AMD EPYC).", "Of these, the runs added for the analysis of the shells (methods run: r²SCAN) used 3.4 vCPU-minutes.", "Of these, the runs added for the analysis of the Fermi level (methods run: r²SCAN) used 3.7 vCPU-minutes.", "A calculation may also rest on runs that weren't added for it."]}}